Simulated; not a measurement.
{"formula": "Ba3PbRhO6", "space_group": "R-3c", "property": "magnetic ground state among collinear orders", "method": {"name": "r²SCAN", "program": "dft", "known_error": "On oxides and halides that come out as metals without a U in our tests, it told rightly whether a magnet has a net moment or is an antiferromagnet in 25 of 44, and gave moments to 32 of 38 that have no magnetic order. Its competing phases and elements may have used any of our builds. Put on one zero, their energies agreed within 0.13 meV per atom in nine of ten, but about one magnetic run in fifty ended in another state."}, "notes": ["The values leave out spin–orbit coupling."], "values": {"magnetic_order": "none", "kind_of_order_is_decided_in_this_method": true, "net_moment_μB_per_formula_unit": 0.0}, "structure": {"cell": {"a": 10.132, "c": 12.326}, "sites": [["Ba", "18e", 0.3639, 0, 0.25], ["Pb", "6a", 0, 0, 0.25], ["Rh", "6b", 0, 0, 0], ["O", "36f", 0.0168, 0.1688, 0.3979]], "relaxed_in": "r²SCAN", "starting_structure": "a guess, made by putting other elements into another crystal's structure, and relaxing or resizing it with learned potentials"}, "ground_state": {"method": "r²SCAN", "program": "dft", "energy_above_hull_meV_per_atom": 3}, "notes_on_the_results": {"notes": ["Weak moments appear on a coarse mesh of k-points, but not on the finest.", "The ground state's Fermi level lies about 0.4 eV below a gap of about 1.7 eV, with 2 holes between them for every 22 atoms."]}}